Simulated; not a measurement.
{"formula": "YPd5S", "space_group": "P4/mmm", "property": "orbital make-up of the electronic states", "method": {"name": "r²SCAN, with Löwdin's projections of the states", "program": "our DFT code", "known_error": "In our tests on 61 crystals, our DFT code and VASP agreed within 0.05 eV on a centre and 1 point on a share nine times in ten, but another choice of orbitals often changes a share by 10 to 60% of itself, and typically moves a centre by 0.1 eV, or by 0.3 for an early metal's d and 0.7 for a metal's p."}, "notes": ["Our DFT code projects the states on free atoms' orbitals, made orthogonal by Löwdin's method, and our own script averages over energy, so counts and shares are approximate.", "A shell's centre is the mean energy of the middle 80% of its filled states, over all its element's atoms, and its marks are the means around their 10% and 90% points. Its count includes its share of the bonds, so a formally empty shell has one too.", "Energies are from the Fermi level, and states are counted down to −12 eV, or −17 for Y 4d and S 3p. A shell may have gaps between its marks, so its centre is a mean and needn't be a level. Weight in a distant band can pull a mark far out, and the centre too.", "Densities of states are of both spins, and are converged to about 5%, except beside narrow peaks and in dips. Those at the Fermi level are averaged over about 0.1 eV, so beside a steep edge they take in its tail.", "The rest of the states lies in shells that aren't named, such as most elements' outer s, or in no orbital, as between the atoms. Most metals' empty p shells aren't projected on, so their neighbours' counts and shares take in part of that weight.", "The d shell of Y is wide enough to take in part of the neighbours' states, so its weight in the filled states and at the Fermi level can be too high."], "structure": {"cell": {"a": 4.065, "c": 7.015}, "sites": [["Y", "1a", 0, 0, 0], ["Pd", "1c", 0.5, 0.5, 0], ["Pd", "4i", 0, 0.5, 0.2953], ["S", "1d", 0.5, 0.5, 0.5]], "relaxed_in": "r²SCAN", "starting_structure": "a guess, made by putting other elements into a structure that a learned potential had relaxed, and scaling its cell"}, "values": {"filled_shells": {"Y 4d": {"electrons_per_atom": 1.9, "centre_eV": -3.17, "lower_mark_eV": -4.7, "upper_mark_eV": -1.1}, "Pd 4d": {"electrons_per_atom": 9.3, "centre_eV": -3.06, "lower_mark_eV": -4.8, "upper_mark_eV": -1.5}, "S 3p": {"electrons_per_atom": 4.4, "centre_eV": -5.88, "lower_mark_eV": -7.1, "upper_mark_eV": -1.2}}, "states_at_the_fermi_level_per_eV_per_atom": 0.56, "mean_states_per_eV_per_atom_in_ranges_from_the_fermi_level": {"−1.5 to 0 eV": 0.59, "−0.3 to 0 eV": 0.46, "0 to 0.3 eV": 0.43, "0 to 1.5 eV": 0.28}, "shares_at_the_fermi_level_percent": {"Pd 4d": 51, "S 3p": 19, "Y 4d": 9, "the rest": 20}, "states_at_the_fermi_level_per_eV_per_atom_of_its_element": {"Y 4d": 0.37, "Pd 4d": 0.4, "S 3p": 0.75}}, "ground_state": {"method": "r²SCAN", "program": "our DFT code", "energy_above_hull_meV_per_atom": 125, "magnetic_order": "none"}, "notes_on_the_results": {"notes": ["Within 1.5 eV of the Fermi level the density of states, per eV and atom and averaged over about 0.1 eV, is highest (1.19) at −1.35 eV. Within 1.5 eV of the Fermi level it is lowest (0.18) at +1.20 eV."]}, "run_times": {"this_property": ["Our DFT code, r²SCAN single point with density of states (7 atoms, 405 k-points, 2,560-point k-mesh for the density of states): 42 s on 4 vCPUs (AMD EPYC)."]}}